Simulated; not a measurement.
{"property": "how strain changes a point defect's energies", "host": "α-quartz", "formula": "SiO2", "defect": "F on a site of O paired with S on a site of O", "symbol": "F_O–S_O", "method": "Plane-wave PAW DFT, in a supercell of 144 sites with one k-point away from Γ, Gaussian smearing of 0.01 eV and no symmetry, at 0 K and without vibrations, dispersion or spin–orbit coupling. Each charge starts from its own lowest site, structure and spin, which a search of many sites, rebonded shapes and random moves had found in r²SCAN and HSE06, without strain and with an older build. HSE06 relaxed the atoms to 0.005 eV/Å without strain, and to 0.01 at each strain of the series. DD-r²SCAN and r²SCAN each moved the atoms again, without strain. Each method has its own lattice and elastic constants, and its cutoff's middle is 510 eV in HSE06, 570 eV in DD-r²SCAN and 570 eV in r²SCAN. DD-r²SCAN is a dielectric-dependent global hybrid on r²SCAN, whose 41.7% of exact exchange is the inverse of r²SCAN's optical permittivity. G₀W₀ gives only the slope of the host's gap, on r²SCAN's orbitals and lattice and among 4×4×2 k-points, and warned that its gap or screening isn't converged. Each relaxed cell was searched for lower electronic states. A strained one starts from the unstrained structure and magnetic order, so another form may come lower under strain. Dipoles come from the stress less the perfect supercell's, averaged over the defect's own symmetry. Charged formation energies have Kumagai and Oba's correction, with r²SCAN's static permittivity and its slope in the strain. Their dipoles take the band edge's own slope, in place of the program's estimated offset.", "known_error": "Against measurements, and as a share of their mean size, HSE06 missed the volumes of 12 dopants in Si, Ge, GaAs and diamond by 20% on average, the pressure shifts of 16 levels in Si, Ge, GaAs and InP by 19%, and the traceless dipoles of 6 defects in Si and diamond by 26%, with every clear sign right. Most of those levels' shifts are largely the band's own. No other host was checked, and so no oxide or nitride.", "definitions": "Strain and stress are positive in tension. The conventional cell's a lies along x and its b in the plane of x and y, and tensors are listed as xx, yy, zz, yz, xz and xy. The elastic dipole is minus the formation energy's slope in the strain, with the atoms' chemical potentials fixed. The relaxation volume is that energy's slope in the pressure, where 1 Å³ is 6.24 meV/GPa. It's the crystal's change of volume at a fixed number of sites. An atom's listed neighbours are only its nearest, and may leave out bonds that are over about a tenth longer. A charged defect's values depend on where its electrons go, and have the Fermi level tied to the valence band's top unless they name the conduction band. Where a strain splits either edge, dipoles and slopes take its mean, while the series takes the highest valence state and the lowest conduction one. Under biaxial strain the crystal is a film on the named plane with a free face, and under uniaxial stress a bar along the named direction with free sides, both by linear elasticity. Slopes are for the printed orientation under each equivalent plane or direction. The series takes at each sign the one that lowers the energy most, as if the defect could turn. The values hold only for the printed form and its copies under the host's symmetry. Any form on an unlike site or along an unlike bond wasn't strained, though it can lie close in energy and have slopes of the other sign.", "notes": ["In this host relaxation volumes, and the slopes that follow from them, can depend on the supercell's size. In r²SCAN a larger supercell changed 5 of 14 tested states' relaxation volumes in this host by 12 to 26%.", "A charged state's volume from the pressure series' energies is rough in this host. A level that involves a strongly relaxed state can depend on the cell. ", "By the search it can also take the charge +1 and +2, at which it wasn't strained."], "host_crystal": {"space_group": "P3_221", "a_b_c_Å": {"HSE06": [4.982, 4.982, 5.467], "DD-r²SCAN": [4.904, 4.904, 5.392], "r²SCAN": [4.919, 4.919, 5.416]}, "volume_per_atom_Å3": {"HSE06": 13.06, "DD-r²SCAN": 12.48, "r²SCAN": 12.61}, "bulk_modulus_GPa": {"HSE06": 32, "DD-r²SCAN": 36, "r²SCAN": 38}, "elastic_constants_in_HSE06_GPa": {"C11": 87, "C12": -3, "C13": 7, "C14": 20, "C24": -20, "C33": 94, "C44": 55, "C56": 20, "C66": 45}, "band_gap_eV": {"HSE06": 7.7, "DD-r²SCAN": 10.63, "r²SCAN": 6.61}, "gap_under_pressure_meV_per_GPa": {"HSE06": 105.0, "DD-r²SCAN": 129.0, "r²SCAN": 93.1, "G₀W₀": 77.2}, "dipole_to_add_per_unit_charge_for_the_conduction_band_in_HSE06_eV": [3.5, 3.5, 3.0, 0.0, 0.0, 0.0]}, "states": [{"charge": -1, "net_spin_μB": 0, "structure_in_HSE06": {"point_group_within_0.1_Å": "1", "in_words": "One F lies between the sites, with 1 Si at 1.66 Å. One S has 1 Si at 2.03 Å and 1 Si at 2.32 Å, and lies 0.51 Å from a site of O, which in the perfect crystal has 2 neighbours at a mean 1.61 Å. A site of O, which in the perfect crystal has 2 neighbours at a mean 1.61 Å, is empty, with 1 Si at 1.10 Å and 1 Si at 1.34 Å from its middle. The host's other largest moves are Si by 0.71 Å, O by 0.47 Å, O by 0.36 Å and O by 0.31 Å.", "nearest_atoms_Å": ["F -1.72 0.52 0.55", "S 1.50 -1.18 -1.01", "Si -0.39 -0.10 -0.22", "Si 0.94 1.52 0.98", "Si 2.58 -0.36 -2.53", "O -0.66 -1.62 0.40", "O -3.26 1.05 2.48", "O -2.65 -1.58 2.12"]}, "Bader_charges_and_volumes_in_HSE06": "F -0.90 e and 13.0 Å³; S -1.40 e and 29.9 Å³; the perfect host's O -1.68 e and 18.2 Å³; the perfect host's Si +3.35 e and 2.7 Å³", "elastic_dipole_eV": {"HSE06": [5.1, 1.9, 1.7, -0.1, -7.8, -3.4], "DD-r²SCAN": [6.3, 3.8, 2.6, -0.8, -7.5, -3.3], "r²SCAN": [6.6, 4.3, 2.8, -1.3, -6.9, -2.8]}, "relaxation_volume_Å3": {"HSE06": 15.1, "DD-r²SCAN": 19.4, "r²SCAN": 19.8}, "relaxation_volume_with_the_Fermi_level_at_the_conduction_band_Å3": {"HSE06": -1.7, "DD-r²SCAN": -1.2, "r²SCAN": 4.9}, "slopes_of_the_formation_energy": {"meV_per_%_of_biaxial_strain": {"(0 0 1)": {"HSE06": -68, "DD-r²SCAN": -97, "r²SCAN": -102}}, "meV_per_%_of_strain_under_uniaxial_stress": {"[1 0 0]": {"HSE06": -50, "DD-r²SCAN": -58, "r²SCAN": -61}, "[1 1 0]": {"HSE06": -19, "DD-r²SCAN": -27, "r²SCAN": -26}, "[0 1 0]": {"HSE06": -29, "DD-r²SCAN": -38, "r²SCAN": -40}}}}], "agreement_of_the_methods": "Each of the defect's volumes and slopes has 3 methods. Of the 6 that aren't close to zero, they differ on the sign of 1 (the volume of the charge -1 at the conduction band), and their range is a median 30% of the largest size.", "series_in_HSE06": {"hydrostatic_pressure": {"volume_change_%": [-1.5, 0.0, 1.5], "pressure_GPa": [0.52, 0.0, -0.45], "band_gap_eV": [7.754, 7.702, 7.649], "charge_-1": {"change_in_formation_energy_meV": [51, 0, -43], "mean_distance_from_F_to_its_1_nearest_Si_Å": [1.659, 1.658, 1.658], "mean_distance_from_S_to_its_1_nearest_Si_Å": [2.033, 2.034, 2.035]}}, "biaxial_strain_on_(0 0 1)": {"strain_%": [-2.0, -1.0, 0.0, 1.0, 2.0], "stress_GPa": [-1.82, -0.88, 0.0, 0.78, 1.53], "volume_change_per_unit_strain": 1.85, "band_gap_eV": [7.834, 7.768, 7.702, 7.633, 7.55], "rise_of_the_valence_top_beyond_its_mean_slope_meV": [-1, -1, 0, 4, 21], "charge_-1": {"change_in_formation_energy_meV": [170, 77, 0, -61, -102], "mean_distance_from_F_to_its_1_nearest_Si_Å": [1.66, 1.659, 1.658, 1.658, 1.656], "mean_distance_from_S_to_its_1_nearest_Si_Å": [2.031, 2.033, 2.034, 2.035, 2.036]}}, "uniaxial_stress_along_[1 0 0]_unless_another_is_named": {"strain_%": [-1.0, 0.0, 1.0], "stress_GPa": [-0.8, 0.0, 0.8], "volume_change_per_unit_strain": 0.89, "band_gap_eV": [7.733, 7.702, 7.657], "rise_of_the_valence_top_beyond_its_mean_slope_meV": [0, 0, 13], "charge_-1": {"direction": ["[1 1 0]", null, "[1 0 0]"], "change_in_formation_energy_meV": [24, 0, -61], "mean_distance_from_F_to_its_1_nearest_Si_Å": [1.658, 1.658, 1.657], "mean_distance_from_S_to_its_1_nearest_Si_Å": [2.033, 2.034, 2.035]}}}, "run_times": ["HSE06 relaxation and search for lower states of the perfect supercell, in the DFT code (144 atoms): 24 s on one H200.", "HSE06 relaxation and search for lower states, in the DFT code (144 atoms): 26 s on one H100.", "HSE06 relaxations and searches for lower states under strain of the perfect supercell, in the DFT code, 2 runs (144 atoms): 36 to 37 s each on one H100.", "HSE06 relaxations and searches for lower states under strain of the perfect supercell, in the DFT code, 2 runs (144 atoms): 39 to 68 s each on one H200.", "HSE06 relaxations and searches for lower states under strain, in the DFT code (144 atoms): 145 s on one H100.", "DD-r²SCAN relaxation and search for lower states of the perfect supercell, in the DFT code (144 atoms): 47 s on one H200.", "DD-r²SCAN relaxation and search for lower states, in the DFT code (144 atoms): 47 s on one H100.", "r²SCAN relaxation and search for lower states of the perfect supercell, in the DFT code (144 atoms): 97 s on 8 vCPUs (AMD EPYC).", "r²SCAN relaxation and search for lower states, in the DFT code (144 atoms): 146 s on 8 vCPUs (AMD EPYC 9755)."]}